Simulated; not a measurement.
{"subject": "Diffusion of Pt in place of Ni, with one Ni vacancy, along the Σ5 (310)[001] symmetric tilt boundary of NiAl (CsCl type)", "series": ["Vacancies, alone or with a guest, diffusing along the Σ5 (310)[001] symmetric tilt boundary of NiAl (CsCl type), in which the moving element changes", "Diffusion of Pt in place of Ni, with one Ni vacancy, along grain boundaries of NiAl (CsCl type), in which the boundary changes"], "method": "Plane-wave PAW r²SCAN, at a cutoff of 570 eV, with no spin–orbit coupling, zero-point energy, tunnelling or entropy. The periodic cell has 168 sites and one defect, 8.6 Å from its images. Its size is fixed, as are the atoms at its second boundary, 13.1 Å away. The perfect crystal's cell has 128 sites, and meshes that are about as dense. A learned potential proposed the defect's forms and the hops between them, some of several atoms at once, within about 4.5 Å of the boundary. An optimiser of ours then relaxed on r²SCAN's forces the forms that might be lowest, and the forms and saddles of the lowest routes, aiming at 0.03 eV/Å, on 5 k-points and with a Gaussian smearing of 0.25 eV. Those runs had no spin. It passed by those of the host's hops that the potential, corrected by the case's DFT results, put about 0.3 eV or more under their route's top. For some lesser hop it found only a path that stays under the route's top, and no saddle. Hops in which atoms pass from site to site in a ring round the cell, or that take an antisite about half its width from the rest of the defect, were left out. Each relaxed hop was traced from end to end, in steps that move no atom by more than about 1 Å, so a short one may have no points but its ends and its top. No frequencies were calculated. Each energy is a single point on 28 k-points, with a search for lower electronic states, extrapolated from a smearing of 0.15 eV. There the program solves a few k-points and interpolates to the rest, and the search's trials take a coarser mesh. The other methods are such single points on r²SCAN's deciding structures, on 28 k-points, scaled to their own volume of NiAl: PBEsol (360 eV, lengths × 0.9993) and RPBE (360 eV, lengths × 1.0186). Lengths, charges and moments are r²SCAN's. A route is a chain of hops that carries Pt on without end, at least partly along the named direction, and its migration barrier is its highest point over that defect's lowest form. A guest and its vacancy or extra atom travel together, within about half the cell's width, so routes on which they part are left out. Of the host's atoms only Ni was sent from site to site, so forms and routes with antisites weren't sought, though any that turned up count. They could raise or lower the barrier. Each migration barrier counts from the lowest state in its own cell, so where the boundary binds the mover it can have a higher one than the crystal and still carry more.", "known_errors": "In random cases without a gap, a second search, twice as hard and on another potential, changed the easiest direction's value by 0.03 eV on average (2% of the mean value), and by over 0.1 eV in 4 of 32, and the other direction's by 0.02 eV on average (1% of the mean value), and by over 0.1 eV in 3 of 32. In tests, mostly of metals' grain boundaries, a new search in a cell of about twice the area changed the easiest direction's value by 0.15 eV on average (8% of the mean value), and by over 0.1 eV in 7 of 12, and the other direction's by 0.13 eV on average (6% of the mean value), and by over 0.1 eV in 3 of 11. One ordered boundary or interface at 0 K isn't a real one, which is more disordered and has many routes. ", "lab_check": "Too few measurements could be compared to pass or fail our migration barriers in conducting compounds. The mean error of r²SCAN was 1.56 eV for 3 loosely measured activation energies of guests in films of TiN (205% of their size, with all of ours too high). Such measurements disagree widely, and a film may have open gaps between its grains.", "clean_boundary": {"method": "r²SCAN", "crystal": "CsCl type", "sigma": 5, "disorientation_deg": 36.87, "energy_J_m2": 1.22, "excess_volume_A": 0.39, "work_of_separation_J_m2": 3.52, "roomiest_hole_radius_A": 2.18, "roomiest_hole_radius_in_the_bulk_A": 1.6, "repeat_in_coincidence_cells": 1, "found_by": "A search of 664 trials on interatomic potentials, ranked by the learned PET-MAD, varied the grains' slide, the boundary's number of atoms and its repeat, at the crystal's composition. r²SCAN relaxed the lowest candidates, and this is the lowest of those that ended soundly, or the simplest that ties with it."}, "doubts": ["At the boundary a lone Ni vacancy's lowest route passes through antisites in r²SCAN. Those weren't sought systematically beside the guest, so the guest's barrier may be too high, and its values don't compare with that vacancy's.", "Some of these results are doubtful; see the notes after them."], "in_the_perfect_crystal": [{"defect": "Pt in place of Ni, with one Ni vacancy", "searched": {"PET-MAD": {"starts": 20, "forms": 5, "paths": 14}, "r²SCAN": {"forms": 5, "paths": 4}}, "forms": [{"form": "A", "Pt": {"neighbours_A": {"Al": [2.54, 2.54, 2.55, 2.55, 2.55, 2.55, 2.55, 2.55], "Ni": [2.85, 2.85, 2.85, 2.85, 2.85]}, "next_atom_beyond_those_A": 4.05, "Voronoi_volume_A3": 12.7, "from_the_nearest_Ni_site_A": 0.03, "Bader_charge_e": -3.33}, "emptiest_Ni_site_before_it_was_emptied": {"neighbours_A": {"Al": [2.48, 2.48, 2.48, 2.48, 2.48, 2.48, 2.48, 2.48], "Ni": [2.86, 2.86, 2.86, 2.86, 2.86, 2.86]}, "next_atom_beyond_those_A": 4.05, "Voronoi_volume_A3": 11.7}, "nearest_atom_to_that_site_now_A": 2.43, "Pt_to_that_A": 2.89, "over_the_lowest_form_eV": {"r²SCAN": 0.0}}, {"form": "B", "Pt": {"neighbours_A": {"Al": [2.56, 2.56, 2.56, 2.56, 2.56, 2.56, 2.56, 2.56], "Ni": [2.82, 2.82, 2.86, 2.86, 2.86, 2.86]}, "next_atom_beyond_those_A": 4.06, "Voronoi_volume_A3": 12.5, "from_the_nearest_Ni_site_A": 0.0, "Bader_charge_e": -3.06}, "emptiest_Ni_site_before_it_was_emptied": {"neighbours_A": {"Al": [2.48, 2.48, 2.48, 2.48, 2.48, 2.48, 2.48, 2.48], "Ni": [2.86, 2.86, 2.86, 2.86, 2.86, 2.86]}, "next_atom_beyond_those_A": 4.05, "Voronoi_volume_A3": 11.7}, "nearest_atom_to_that_site_now_A": 2.42, "Pt_to_that_A": 5.73, "over_the_lowest_form_eV": {"r²SCAN": 0.07}}, {"form": "C", "Pt": {"neighbours_A": {"Al": [2.55, 2.56, 2.56, 2.56, 2.56, 2.56, 2.57, 2.57], "Ni": [2.85, 2.85, 2.85, 2.85, 2.87, 2.87]}, "next_atom_beyond_those_A": 4.03, "Voronoi_volume_A3": 12.6, "from_the_nearest_Ni_site_A": 0.02, "Bader_charge_e": -3.05}, "emptiest_Ni_site_before_it_was_emptied": {"neighbours_A": {"Al": [2.48, 2.48, 2.48, 2.48, 2.48, 2.48, 2.48, 2.48], "Ni": [2.86, 2.86, 2.86, 2.86, 2.86, 2.86]}, "next_atom_beyond_those_A": 4.05, "Voronoi_volume_A3": 11.7}, "nearest_atom_to_that_site_now_A": 2.39, "Pt_to_that_A": 4.03, "over_the_lowest_form_eV": {"r²SCAN": 0.13}}, {"form": "D", "Pt": {"neighbours_A": {"Al": [2.46, 2.64, 2.64, 2.69, 2.9, 2.97, 2.98], "Ni": [2.6, 2.6, 2.62, 2.64, 2.64, 2.68]}, "next_atom_beyond_those_A": 3.92, "Voronoi_volume_A3": 13.5, "from_the_nearest_Ni_site_A": 2.33}, "antisites": ["Al on Ni, 4.0 Å from the empty site", "Pt on Al, 2.5 Å from the empty site"], "element_of_the_empty_site": "Ni", "emptiest_Ni_site_before_it_was_emptied": {"neighbours_A": {"Al": [2.48, 2.48, 2.48, 2.48, 2.48, 2.48, 2.48, 2.48], "Ni": [2.86, 2.86, 2.86, 2.86, 2.86, 2.86]}, "next_atom_beyond_those_A": 4.05, "Voronoi_volume_A3": 11.7}, "nearest_atom_to_that_site_now_A": 0.06, "Pt_to_that_A": 2.51, "host_atoms_well_off_their_sites": 1, "over_the_lowest_form_eV": {"r²SCAN": 2.11}}], "main_hops": [{"hop": 1, "between_forms": ["C", "D"], "atoms_that_move_A": [["Al", 2.34], ["Pt", 2.32]], "Pt_at_the_top": {"neighbours_A": {"Al": [2.45, 2.45, 2.45, 2.53], "Ni": [2.53, 2.57, 2.57]}, "next_atom_beyond_those_A": 2.89, "Voronoi_volume_A3": 14.2}, "top_over_its_two_ends_eV": {"r²SCAN": [2.54, 0.56]}, "top_over_the_lowest_form_eV": {"r²SCAN": 2.67}}, {"hop": 2, "between_forms": ["D", "D"], "atoms_that_move_A": [["Al", 2.22], ["Al", 2.22]], "Al_at_the_top": {"neighbours_A": {"Pt": [2.44], "Ni": [2.45, 2.51, 2.51], "Al": [2.51, 2.52, 2.65, 2.83, 2.84, 2.84]}, "next_atom_beyond_those_A": 3.3, "Voronoi_volume_A3": 13.8}, "top_over_its_two_ends_eV": {"r²SCAN": [0.87, 0.87]}, "top_over_the_lowest_form_eV": {"r²SCAN": 2.98}}], "lowest_route_in_any_direction": {"hops_in_a_repeat": 7, "repeat_A": 4.04, "highest_hop": 2, "migration_barrier_eV": {"r²SCAN": 2.98, "PBEsol": 2.77, "RPBE": 2.58}}}], "at_the_boundary": [{"defect": "Pt in place of Ni, with one Ni vacancy", "searched": {"PET-MAD": {"starts": 91, "forms": 120, "paths": 375}, "r²SCAN": {"forms": 20, "paths": 11, "further_tops_looked_at": 1}}, "forms": [{"form": "A", "Pt": {"height_A": 0.03, "neighbours_A": {"Al": [2.59, 2.59, 2.6, 2.6, 2.61, 2.62, 2.65, 2.65], "Ni": [2.88, 2.88, 3.04, 3.04, 3.08]}, "next_atom_beyond_those_A": 4.14, "Voronoi_volume_A3": 14.1, "from_the_nearest_Ni_site_A": 0.07}, "emptiest_Ni_site_before_it_was_emptied": {"height_A": 2.97, "neighbours_A": {"Al": [2.41, 2.41, 2.44, 2.44, 2.5, 2.5, 2.53, 2.53], "Ni": [2.76, 2.86, 2.86, 2.87, 2.96, 3.06]}, "next_atom_beyond_those_A": 3.98, "Voronoi_volume_A3": 11.7}, "nearest_atom_to_that_site_now_A": 2.31, "Pt_to_that_A": 3.05, "over_the_lowest_form_eV": {"r²SCAN": 0.0}}, {"form": "B", "Pt": {"height_A": 0.75, "neighbours_A": {"Al": [2.57, 2.57, 2.6, 2.61, 2.67, 2.67], "Ni": [2.86, 2.91, 2.92, 2.94, 3.16]}, "next_atom_beyond_those_A": 3.26, "Voronoi_volume_A3": 16.1, "from_the_nearest_Ni_site_A": 0.45}, "emptiest_Ni_site_before_it_was_emptied": {"height_A": 1.18, "neighbours_A": {"Ni": [2.36, 2.74, 2.75, 2.86, 2.86], "Al": [2.41, 2.41, 2.44, 2.44, 2.59, 2.59]}, "next_atom_beyond_those_A": 3.1, "Voronoi_volume_A3": 12.6}, "nearest_atom_to_that_site_now_A": 1.94, "Pt_to_that_A": 1.94, "over_the_lowest_form_eV": {"r²SCAN": 0.08}}, {"form": "C", "Pt": {"height_A": 1.14, "neighbours_A": {"Ni": [2.43, 2.78, 2.8, 2.84, 3.03], "Al": [2.47, 2.48, 2.49, 2.5, 2.67, 2.68]}, "next_atom_beyond_those_A": 3.62, "Voronoi_volume_A3": 13.9, "from_the_nearest_Ni_site_A": 0.06}, "emptiest_Ni_site_before_it_was_emptied": {"height_A": 1.18, "neighbours_A": {"Ni": [2.36, 2.74, 2.75, 2.86, 2.86], "Al": [2.41, 2.41, 2.44, 2.44, 2.59, 2.59]}, "next_atom_beyond_those_A": 3.1, "Voronoi_volume_A3": 12.6}, "nearest_atom_to_that_site_now_A": 2.25, "Pt_to_that_A": 2.87, "over_the_lowest_form_eV": {"r²SCAN": 0.33}}, {"form": "D", "Pt": {"height_A": 1.12, "neighbours_A": {"Ni": [2.44, 2.81, 2.83, 2.88, 2.89, 2.99], "Al": [2.48, 2.49, 2.5, 2.5, 2.69, 2.7]}, "next_atom_beyond_those_A": 3.64, "Voronoi_volume_A3": 13.6, "from_the_nearest_Ni_site_A": 0.11}, "emptiest_Ni_site_before_it_was_emptied": {"height_A": 1.18, "neighbours_A": {"Ni": [2.36, 2.74, 2.75, 2.86, 2.86], "Al": [2.41, 2.41, 2.44, 2.44, 2.59, 2.59]}, "next_atom_beyond_those_A": 3.1, "Voronoi_volume_A3": 12.6}, "nearest_atom_to_that_site_now_A": 2.2, "Pt_to_that_A": 3.67, "over_the_lowest_form_eV": {"r²SCAN": 0.35}}, {"form": "E", "Pt": {"height_A": 1.93, "neighbours_A": {"Al": [2.52, 2.54, 2.56, 2.56, 2.61, 2.62, 2.63, 2.63], "Ni": [2.78, 2.86, 2.89, 2.95, 2.96]}, "next_atom_beyond_those_A": 3.93, "Voronoi_volume_A3": 13.4, "from_the_nearest_Ni_site_A": 0.09}, "emptiest_Ni_site_before_it_was_emptied": {"height_A": 2.97, "neighbours_A": {"Al": [2.41, 2.41, 2.44, 2.44, 2.5, 2.5, 2.53, 2.53], "Ni": [2.76, 2.86, 2.86, 2.87, 2.96, 3.06]}, "next_atom_beyond_those_A": 3.98, "Voronoi_volume_A3": 11.7}, "nearest_atom_to_that_site_now_A": 2.22, "Pt_to_that_A": 4.11, "over_the_lowest_form_eV": {"r²SCAN": 0.45}}, {"form": "F", "Pt": {"height_A": 2.9, "neighbours_A": {"Al": [2.49, 2.49, 2.54, 2.54, 2.58, 2.58, 2.59, 2.59], "Ni": [2.79, 2.86, 2.86, 2.92, 2.97]}, "next_atom_beyond_those_A": 3.96, "Voronoi_volume_A3": 12.8, "from_the_nearest_Ni_site_A": 0.08}, "emptiest_Ni_site_before_it_was_emptied": {"height_A": 2.01, "neighbours_A": {"Al": [2.45, 2.45, 2.46, 2.46, 2.52, 2.52, 2.6, 2.6], "Ni": [2.75, 2.85, 2.86, 2.86, 2.96]}, "next_atom_beyond_those_A": 3.97, "Voronoi_volume_A3": 12.3}, "nearest_atom_to_that_site_now_A": 2.34, "Pt_to_that_A": 2.98, "over_the_lowest_form_eV": {"r²SCAN": 0.67}}, {"form": "G", "Pt": {"height_A": 2.91, "neighbours_A": {"Al": [2.49, 2.51, 2.54, 2.54, 2.58, 2.58, 2.59, 2.61], "Ni": [2.78, 2.86, 2.87, 2.91, 2.94, 3.04]}, "next_atom_beyond_those_A": 3.98, "Voronoi_volume_A3": 12.7, "from_the_nearest_Ni_site_A": 0.06}, "emptiest_Ni_site_before_it_was_emptied": {"height_A": 2.01, "neighbours_A": {"Al": [2.45, 2.45, 2.46, 2.46, 2.52, 2.52, 2.6, 2.6], "Ni": [2.75, 2.85, 2.86, 2.86, 2.96]}, "next_atom_beyond_those_A": 3.97, "Voronoi_volume_A3": 12.3}, "nearest_atom_to_that_site_now_A": 2.33, "Pt_to_that_A": 4.12, "over_the_lowest_form_eV": {"r²SCAN": 0.83}}, {"form": "H", "Pt": {"height_A": 1.28, "neighbours_A": {"Al": [2.46, 2.57, 2.59, 2.59, 2.6, 2.61, 3.05], "Ni": [2.58, 2.67, 2.74]}, "next_atom_beyond_those_A": 3.78, "Voronoi_volume_A3": 14.6, "from_the_nearest_Ni_site_A": 2.34}, "antisites": ["Al on Ni, 4.1 Å from the empty site", "Pt on Al, 2.5 Å from the empty site"], "atoms_between_sites": ["Ni"], "element_of_the_empty_site": "Ni", "emptiest_Ni_site_before_it_was_emptied": {"height_A": 2.01, "neighbours_A": {"Al": [2.45, 2.45, 2.46, 2.46, 2.52, 2.52, 2.6, 2.6], "Ni": [2.75, 2.85, 2.86, 2.86, 2.96]}, "next_atom_beyond_those_A": 3.97, "Voronoi_volume_A3": 12.3}, "nearest_atom_to_that_site_now_A": 2.18, "Pt_to_that_A": 2.49, "host_atoms_well_off_their_sites": 2, "over_the_lowest_form_eV": {"r²SCAN": 2.2}}], "main_hops": [{"hop": 1, "between_forms": ["C", "C"], "atoms_that_move_A": [["Pt", 2.87]], "Pt_at_the_top": {"height_A": 0.53, "neighbours_A": {"Al": [2.32, 2.53, 2.58, 2.63], "Ni": [2.43, 2.51, 2.77, 2.89]}, "next_atom_beyond_those_A": 3.21, "Voronoi_volume_A3": 15.4}, "top_over_its_two_ends_eV": {"r²SCAN": [1.35, 1.35]}, "top_over_the_lowest_form_eV": {"r²SCAN": 1.68}}, {"hop": 2, "between_forms": ["D", "B"], "atoms_that_move_A": [["Ni", 2.98]], "Ni_at_the_top": {"height_A": 0.83, "neighbours_A": {"Al": [2.19, 2.37, 2.47], "Pt": [2.41], "Ni": [2.54]}, "next_atom_beyond_those_A": 2.85, "Voronoi_volume_A3": 15.0}, "top_over_its_two_ends_eV": {"r²SCAN": [1.47, 1.74]}, "top_over_the_lowest_form_eV": {"r²SCAN": 1.82}}, {"hop": 3, "between_forms": ["F", "one that isn't listed"], "atoms_that_move_A": [["Ni", 3.97]], "Ni_at_the_top": {"height_A": 0.02, "neighbours_A": {"Al": [2.19, 2.19, 2.2, 2.2]}, "next_atom_beyond_those_A": 2.58, "Voronoi_volume_A3": 14.2}, "top_over_the_lowest_form_eV": {"r²SCAN": 3.03}}, {"hop": 4, "between_forms": ["one that isn't listed", "H"], "atoms_that_move_A": [["Al", 2.68], ["Ni", 2.25], ["Al", 2.19]], "Al_at_the_top": {"height_A": 0.59, "neighbours_A": {"Ni": [2.34, 2.48, 2.49], "Pt": [2.49], "Al": [2.53, 2.54]}, "next_atom_beyond_those_A": 2.81, "Voronoi_volume_A3": 14.5}, "top_over_the_lowest_form_eV": {"r²SCAN": 3.04}}, {"hop": 5, "between_forms": ["E", "H"], "atoms_that_move_A": [["Al", 2.68], ["Pt", 2.44], ["Ni", 2.4]], "Pt_at_the_top": {"height_A": 1.11, "neighbours_A": {"Al": [2.48, 2.49, 2.5, 2.63, 2.7, 2.73], "Ni": [2.75, 2.8]}, "next_atom_beyond_those_A": 3.14, "Voronoi_volume_A3": 15.7}, "top_over_its_two_ends_eV": {"r²SCAN": [2.63, 0.88]}, "top_over_the_lowest_form_eV": {"r²SCAN": 3.08}}, {"hop": 6, "between_forms": ["F", "G"], "atoms_that_move_A": [["Ni", 2.97]], "Ni_at_the_top": {"height_A": 1.69, "neighbours_A": {"Al": [2.2, 2.24, 2.28, 2.45], "Ni": [2.67, 2.68]}, "next_atom_beyond_those_A": 3.32, "Voronoi_volume_A3": 15.6}, "top_over_its_two_ends_eV": {"r²SCAN": [2.42, 2.26]}, "top_over_the_lowest_form_eV": {"r²SCAN": 3.1}}], "lowest_route_along_[001]": {"hops_in_a_repeat": 5, "repeat_A": {"[001]": 2.86, "[1-30]": 0.0}, "highest_hop": 2, "migration_barrier_eV": {"r²SCAN": 1.82, "PBEsol": 1.71, "RPBE": 1.51}}, "lowest_route_along_[1-30]": {"hops_in_a_repeat": 24, "repeat_A": {"[001]": 2.86, "[1-30]": 9.06}, "highest_hop": 6, "migration_barrier_eV": {"r²SCAN": 3.1, "PBEsol": 2.89, "RPBE": 2.69}}}], "result": {"in the perfect crystal": {"migration_barrier_eV": {"r²SCAN": 2.98, "PBEsol": 2.77, "RPBE": 2.58}}, "along [001]": {"migration_barrier_eV": {"r²SCAN": 1.82, "PBEsol": 1.71, "RPBE": 1.51}}, "along [1-30]": {"migration_barrier_eV": {"r²SCAN": 3.1, "PBEsol": 2.89, "RPBE": 2.69}}, "segregation_energy_eV_negative_if_bound": {"r²SCAN": -0.59, "PBEsol": -0.53, "RPBE": -0.46}, "easiest_top_over_the_lowest_state_in_the_perfect_crystal_eV": {"r²SCAN": 1.23, "PBEsol": 1.18, "RPBE": 1.05}, "easiest_direction_less_the_perfect_crystal_eV": {"r²SCAN": -1.16, "PBEsol": -1.06, "RPBE": -1.07}, "agreement": "The methods agree on the sign. In r²SCAN, PBEsol and RPBE the migration barrier is lower along the boundary. They span 0.10 eV, or 9% of the largest.", "with_the_segregation_energy_counted": {"about": "That difference plus the segregation energy is the change in the activation energy of the flux that this defect carries, while it's dilute and in equilibrium with the perfect crystal. A strongly bound one soon fills its sites, and then gains less. Another defect may carry more.", "easiest_direction_less_the_perfect_crystal_eV": {"r²SCAN": -1.75, "PBEsol": -1.59, "RPBE": -1.52}, "agreement": "The methods agree on the sign. In r²SCAN, PBEsol and RPBE that flux has a lower activation energy along the boundary. They span 0.23 eV, or 13% of the largest."}, "log10_rates": {"about": "The common logarithm of (kT/h) exp(−E/kT), per second, with that migration barrier as E. The prefactor is assumed, and entropies and correlation are left out, so it may be off by a few powers of ten. It's for a defect that is already there.", "at_100_C": {"easiest direction": {"r²SCAN": -11.7, "PBEsol": -10.2, "RPBE": -7.5, "spread": 4.2}, "perfect crystal": {"r²SCAN": -27.4, "PBEsol": -24.5, "RPBE": -22.0, "spread": 5.4}}, "at_400_C": {"easiest direction": {"r²SCAN": -0.5, "PBEsol": 0.3, "RPBE": 1.8, "spread": 2.3}, "perfect crystal": {"r²SCAN": -9.2, "PBEsol": -7.6, "RPBE": -6.2, "spread": 3.0}}}}, "structures": {"of": "Pt in place of Ni, with one Ni vacancy, at the boundary, relaxed in r²SCAN", "cell_A": [[8.5913, 0.0, 0.0], [0.0, 9.056, 0.0], [0.0, 0.0, 26.1439]], "boundary_at_z_A": 13.07, "symbols": "Al Al Al Al Al Al Al Al Al Al Al Al Al Al Al Ni Ni Ni Ni Ni Ni Ni Ni Ni Al Al Al Al Al Al Al Al Al Al Al Al Al Al Al Al Al Al Al Al Al Al Al Al Al Al Al Al Al Al Al Al Al Al Al Al Al Al Al Al Al Al Al Al Al Al Al Al Al Al Al Al Al Al Al Al Al Al Al Al Al Al Al Al Al Al Al Al Al Ni Ni Ni Ni Ni Ni Ni Ni Ni Ni Ni Ni Ni Ni Ni Ni Ni Ni Ni Ni Ni Ni Ni Ni Ni Ni Ni Ni Ni Ni Ni Ni Ni Ni Ni Ni Ni Ni Ni Ni Ni Ni Ni Ni Ni Ni Ni Ni Ni Ni Ni Ni Ni Ni Ni Ni Ni Ni Ni Ni Ni Ni Ni Ni Ni Ni Ni Ni Ni Ni Ni Ni Ni Pt", "lowest_form_A": [[1.43, 5.4, 0.0], [1.43, 2.71, 1.27], [1.43, 0.0, 1.85], [1.43, 0.0, 24.29], [1.43, 2.71, 24.87], [4.3, 5.4, 0.0], [4.3, 2.71, 1.27], [4.3, 0.0, 1.85], [4.3, 0.0, 24.29], [4.3, 2.71, 24.87], [7.16, 5.4, 0.0], [7.16, 2.71, 1.27], [7.16, 0.0, 1.85], [7.16, 0.0, 24.29], [7.16, 2.71, 24.87], [0.0, 1.01, 0.0], [0.0, 7.2, 1.18], [0.0, 7.2, 24.96], [2.86, 1.01, 0.0], [2.86, 7.2, 1.18], [2.86, 7.2, 24.96], [5.73, 1.01, 0.0], [5.73, 7.2, 1.18], [5.73, 7.2, 24.96], [1.43, 6.34, 2.91], [1.43, 3.62, 3.85], [1.43, 0.88, 4.75], [1.43, 7.27, 5.59], [1.44, 4.52, 6.52], [1.44, 1.79, 7.47], [1.39, 8.13, 8.41], [1.42, 5.44, 9.21], [1.45, 2.72, 10.15], [1.46, 9.07, 11.12], [1.4, 6.37, 11.7], [1.43, 3.65, 13.07], [1.47, 6.32, 14.33], [1.47, 9.07, 14.98], [1.43, 2.71, 15.98], [1.43, 5.43, 16.92], [1.43, 8.16, 17.81], [1.44, 1.79, 18.67], [1.43, 4.53, 19.61], [1.43, 7.26, 20.56], [1.43, 0.89, 21.41], [1.43, 3.62, 22.29], [1.43, 6.34, 23.23], [4.3, 6.34, 2.91], [4.3, 3.62, 3.85], [4.3, 0.88, 4.75], [4.3, 7.27, 5.59], [4.3, 4.54, 6.53], [4.3, 1.79, 7.47], [4.3, 8.16, 8.31], [4.3, 5.42, 9.2], [4.3, 2.72, 10.14], [4.3, 9.06, 11.2], [4.3, 6.34, 11.81], [4.3, 3.67, 13.06], [4.3, 6.35, 14.35], [4.3, 9.05, 14.93], [4.3, 2.72, 16.0], [4.3, 5.43, 16.93], [4.3, 8.16, 17.82], [4.3, 1.79, 18.67], [4.3, 4.53, 19.61], [4.3, 7.27, 20.55], [4.3, 0.89, 21.41], [4.3, 3.62, 22.29], [4.3, 6.34, 23.23], [7.16, 6.34, 2.91], [7.16, 3.62, 3.85], [7.17, 0.88, 4.75], [7.16, 7.27, 5.59], [7.16, 4.52, 6.52], [7.16, 1.79, 7.47], [7.2, 8.13, 8.41], [7.18, 5.45, 9.21], [7.15, 2.72, 10.15], [7.14, 9.07, 11.13], [7.2, 6.37, 11.7], [7.16, 3.65, 13.06], [7.13, 6.32, 14.33], [7.13, 9.07, 14.98], [7.16, 2.71, 15.98], [7.17, 5.43, 16.92], [7.17, 8.16, 17.81], [7.16, 1.79, 18.67], [7.16, 4.53, 19.61], [7.16, 7.26, 20.56], [7.16, 0.89, 21.41], [7.16, 3.62, 22.29], [7.16, 6.34, 23.23], [0.0, 4.57, 2.02], [0.0, 1.76, 2.97], [0.0, 8.18, 3.73], [0.0, 5.45, 4.73], [0.0, 2.7, 5.67], [0.0, -0.02, 6.58], [0.0, 6.34, 7.36], [0.0, 3.62, 8.34], [0.0, 0.94, 9.29], [0.0, 4.47, 11.07], [0.0, 1.86, 11.86], [0.0, 1.85, 14.25], [0.0, 4.49, 15.06], [0.0, 7.28, 16.01], [0.0, 0.88, 16.82], [0.0, 3.62, 17.8], [0.0, 6.35, 18.76], [0.0, -0.0, 19.6], [0.0, 2.7, 20.47], [0.0, 5.44, 21.42], [0.0, 8.17, 22.41], [0.0, 1.77, 23.18], [0.0, 4.57, 24.14], [2.86, 4.57, 2.0], [2.86, 1.76, 2.97], [2.86, 8.18, 3.74], [2.87, 5.45, 4.72], [2.87, 2.7, 5.67], [2.85, -0.01, 6.55], [2.85, 6.36, 7.4], [2.87, 3.62, 8.33], [2.87, 0.88, 9.31], [2.92, 7.27, 10.1], [2.86, 4.5, 11.05], [2.88, 1.87, 11.88], [2.88, 8.06, 13.05], [2.88, 1.87, 14.25], [2.88, 4.48, 15.08], [2.87, 7.28, 16.05], [2.88, 0.89, 16.82], [2.86, 3.62, 17.8], [2.86, 6.35, 18.75], [2.86, -0.0, 19.61], [2.86, 2.7, 20.47], [2.86, 5.44, 21.42], [2.86, 8.17, 22.41], [2.86, 1.77, 23.18], [2.86, 4.57, 24.14], [5.73, 4.57, 2.01], [5.73, 1.76, 2.97], [5.73, 8.18, 3.74], [5.73, 5.45, 4.72], [5.73, 2.7, 5.67], [5.75, -0.01, 6.55], [5.75, 6.36, 7.4], [5.73, 3.62, 8.33], [5.72, 0.88, 9.31], [5.68, 7.28, 10.1], [5.74, 4.5, 11.05], [5.72, 1.87, 11.88], [5.72, 8.06, 13.05], [5.72, 1.87, 14.25], [5.72, 4.48, 15.08], [5.73, 7.28, 16.05], [5.72, 0.89, 16.82], [5.74, 3.62, 17.8], [5.73, 6.35, 18.75], [5.73, -0.0, 19.61], [5.73, 2.7, 20.47], [5.73, 5.44, 21.42], [5.73, 8.17, 22.41], [5.73, 1.77, 23.18], [5.73, 4.57, 24.14], [0.0, 8.11, 13.04]], "top_of_the_easiest_route_A": [[1.43, 5.4, 0.0], [1.43, 2.71, 1.27], [1.43, 0.0, 1.85], [1.43, 0.0, 24.29], [1.43, 2.71, 24.87], [4.3, 5.4, 0.0], [4.3, 2.71, 1.27], [4.3, 0.0, 1.85], [4.3, 0.0, 24.29], [4.3, 2.71, 24.87], [7.16, 5.4, 0.0], [7.16, 2.71, 1.27], [7.16, 0.0, 1.85], [7.16, 0.0, 24.29], [7.16, 2.71, 24.87], [0.0, 1.01, 0.0], [0.0, 7.2, 1.18], [0.0, 7.2, 24.96], [2.86, 1.01, 0.0], [2.86, 7.2, 1.18], [2.86, 7.2, 24.96], [5.73, 1.01, 0.0], [5.73, 7.2, 1.18], [5.73, 7.2, 24.96], [1.42, 6.35, 2.91], [1.42, 3.63, 3.85], [1.42, 0.9, 4.74], [1.41, 7.28, 5.59], [1.41, 4.54, 6.54], [1.41, 1.81, 7.49], [1.41, 8.19, 8.34], [1.41, 5.46, 9.23], [1.43, 2.74, 10.19], [1.44, 9.09, 11.26], [1.4, 6.37, 11.81], [1.47, 3.8, 13.1], [1.47, 6.3, 14.37], [1.51, 8.79, 15.19], [1.49, 2.67, 15.93], [1.46, 5.4, 16.96], [1.46, 8.11, 17.86], [1.46, 1.75, 18.66], [1.46, 4.49, 19.6], [1.45, 7.24, 20.57], [1.45, 0.88, 21.42], [1.45, 3.61, 22.29], [1.44, 6.33, 23.23], [4.29, 6.35, 2.92], [4.28, 3.63, 3.85], [4.28, 0.9, 4.74], [4.28, 7.28, 5.59], [4.26, 4.55, 6.53], [4.26, 1.81, 7.48], [4.26, 8.19, 8.33], [4.25, 5.47, 9.22], [4.24, 2.74, 10.18], [4.26, 9.1, 11.26], [4.27, 6.4, 11.82], [4.3, 3.7, 13.08], [4.35, 6.34, 14.36], [4.3, 9.06, 14.93], [4.3, 2.66, 15.93], [4.36, 5.38, 16.96], [4.35, 8.14, 17.85], [4.34, 1.75, 18.67], [4.32, 4.48, 19.6], [4.32, 7.24, 20.57], [4.31, 0.88, 21.42], [4.31, 3.61, 22.29], [4.3, 6.33, 23.23], [7.15, 6.35, 2.92], [7.15, 3.63, 3.85], [7.14, 0.91, 4.74], [7.14, 7.28, 5.59], [7.14, 4.55, 6.54], [7.13, 1.81, 7.48], [7.13, 8.19, 8.34], [7.14, 5.47, 9.22], [7.07, 2.78, 10.08], [7.08, 9.03, 11.2], [7.13, 6.39, 11.81], [7.11, 3.78, 13.09], [7.18, 6.35, 14.36], [7.26, 9.07, 14.91], [7.24, 2.66, 15.92], [7.17, 5.39, 16.95], [7.18, 8.15, 17.84], [7.19, 1.75, 18.66], [7.18, 4.48, 19.6], [7.18, 7.24, 20.58], [7.18, 0.88, 21.42], [7.18, 3.61, 22.29], [7.17, 6.33, 23.23], [-0.01, 4.57, 2.01], [-0.01, 1.77, 2.97], [-0.01, 8.18, 3.74], [-0.01, 5.45, 4.73], [-0.02, 2.71, 5.68], [-0.02, 0.02, 6.53], [-0.02, 6.38, 7.4], [-0.01, 3.63, 8.36], [-0.03, 0.9, 9.31], [-0.01, 7.34, 10.12], [-0.04, 4.54, 11.05], [0.04, 8.05, 13.1], [1.18, 1.48, 13.9], [0.02, 4.51, 15.14], [-0.03, 7.21, 16.11], [0.04, 0.84, 16.82], [0.03, 3.55, 17.76], [0.01, 6.32, 18.78], [0.02, -0.03, 19.65], [0.02, 2.67, 20.46], [0.02, 5.41, 21.41], [0.01, 8.16, 22.41], [0.01, 1.76, 23.18], [0.01, 4.57, 24.13], [2.86, 4.58, 2.01], [2.86, 1.77, 2.96], [2.85, 8.18, 3.74], [2.85, 5.45, 4.72], [2.84, 2.71, 5.68], [2.84, 0.01, 6.52], [2.84, 6.38, 7.39], [2.84, 3.63, 8.36], [2.83, 0.9, 9.35], [2.84, 7.34, 10.12], [2.84, 4.52, 11.08], [2.87, 1.91, 12.06], [2.83, 8.05, 13.11], [2.92, 4.52, 15.16], [2.97, 7.19, 16.12], [2.93, 0.83, 16.87], [2.9, 3.55, 17.77], [2.91, 6.32, 18.77], [2.89, -0.03, 19.64], [2.88, 2.67, 20.46], [2.88, 5.41, 21.41], [2.88, 8.16, 22.41], [2.87, 1.76, 23.18], [2.87, 4.57, 24.13], [5.72, 4.57, 2.01], [5.72, 1.77, 2.97], [5.72, 8.18, 3.74], [5.72, 5.45, 4.73], [5.7, 2.72, 5.68], [5.7, 0.02, 6.54], [5.7, 6.38, 7.4], [5.67, 3.66, 8.33], [5.68, 0.9, 9.33], [5.68, 7.31, 10.1], [5.68, 4.55, 11.04], [5.68, 1.92, 11.88], [5.73, 8.1, 13.13], [5.76, 1.82, 14.21], [5.76, 4.41, 15.08], [5.77, 7.27, 16.06], [5.77, 0.88, 16.75], [5.76, 3.55, 17.78], [5.76, 6.33, 18.79], [5.76, -0.02, 19.65], [5.75, 2.67, 20.47], [5.75, 5.41, 21.42], [5.74, 8.16, 22.42], [5.74, 1.76, 23.18], [5.73, 4.57, 24.13], [-0.17, 1.92, 11.96]]}, "notes_on_the_results": {"doubts": ["For Pt in place of Ni, with one Ni vacancy, at the boundary: its route along [1-30] passes a form with an atom on another element's site, and such routes weren't sought systematically.", "For Pt in place of Ni, with one Ni vacancy, in the perfect crystal: its route in any direction passes a form with an atom on another element's site, and such routes weren't sought systematically."]}, "run_times": ["search for forms and paths on the learned potential PET-MAD, 2 runs (127 to 167 atoms): 22 to 3,573 s each on 16 vCPUs (AMD EPYC, AMD EPYC 9755).", "r²SCAN relaxations of forms, paths and saddles in the DFT code, 17 runs (127 to 167 atoms): 11 to 141 s each on one H100.", "force constants on the learned potential PET-MAD, from which DFT's optimiser starts, 14 runs (127 to 167 atoms): 40 to 176 s each on 8 vCPUs (AMD EPYC, AMD EPYC 9755, Intel Xeon).", "search for forms and paths on the learned potential PET-MAD, 12 runs (127 to 167 atoms): 1 to 156 s each on 8 vCPUs (AMD EPYC, AMD EPYC 9755, Intel Xeon).", "r²SCAN single point, with a search for lower electronic states, in the DFT code, 20 runs (127 to 167 atoms): 40 to 66 s each on one H100.", "PBEsol stresses of the perfect crystal, for its lattice, in the DFT code (2 atoms): 5 s on 16 vCPUs (AMD EPYC).", "PBEsol single point, with a search for lower electronic states, in the DFT code, 6 runs (127 to 167 atoms): 19 to 32 s each on one H100.", "RPBE stresses of the perfect crystal, for its lattice, in the DFT code (2 atoms): 7 s on 16 vCPUs (AMD EPYC).", "RPBE single point, with a search for lower electronic states, in the DFT code, 7 runs (127 to 167 atoms): 18 to 25 s each on one H100.", "r²SCAN single point, with a search for lower electronic states, in the DFT code, 2 runs (128 to 168 atoms): 326 to 809 s each on 16 vCPUs (AMD EPYC).", "PBEsol single point, with a search for lower electronic states, in the DFT code, 2 runs (128 to 168 atoms): 24 to 25 s each on one H200.", "RPBE single point, with a search for lower electronic states, in the DFT code (168 atoms): 22 s on one H200.", "r²SCAN relaxations of forms, paths and saddles in the DFT code, 5 runs (127 atoms): 262 to 1,046 s each on 8 vCPUs (AMD EPYC 9755)."]}